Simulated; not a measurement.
{"material": "Pm-3m BaNbO₃(100) on I-42m Cu₂ZnSiTe₄(001)", "family": "metals on semiconductors and insulators", "design": {"substrate": "Cu2ZnSiTe4", "film": "BaNbO3", "fit": 1}, "method": "One abrupt interface between two stoichiometric slabs in vacuum, at 0 K, with the film strained to the substrate. Indices are on the axes of each space group's standard setting. Each crystal was relaxed beforehand in r²SCAN+rVV10 in VASP. The learned potential PET-MAD ranked its faces and endings, and with D3 chose the arrangement, and but for magnetic metals and some other magnets set the film's thinning and inner displacements and each slab's far face, which DFT holds as they are. r²SCAN+rVV10 in our DFT code (PAW, 480 eV, dipole correction) relaxed up to 6 Å on each side of the interface, and the same atoms of each slab alone, for up to three pairs of endings. The values are those of the pair with the highest work of separation less the cost of its two cuts, which is the potential's less what the bare slabs gain in DFT. Band edges are those of the unstrained bulk crystals in HSE06, plus any spin–orbit shift from r²SCAN in VASP, lined up by the atoms' potentials in each slab's middle, and followed to the interface along any field there.", "check_against_measurements": {"summary": "The barriers were compared with published measurements on 249 pairs, whatever face was measured and with a pair's two barriers related by its measured gap, and were 0.45 eV off for electrons and 0.53 for holes (root mean square), with the largest misses on wide gaps. Their differences between two substrates under one metal beat predicting none, though for electrons only narrowly without the gaps of over 5 eV, but those between two metals on one substrate didn't: they were 0.44 eV off against 0.38, though 70% of those measured at 0.2 eV or more had the right sign. The works were compared with those of 62 pairs, mostly from liquid drops on ceramics or glass and then raised by 28% (the median by which the solid metals' calculated surface energies exceed their liquids' measured surface tensions), and were 0.76 J/m² too high on average, most of all on nitrides, SiC and diamond, and their differences were worse than predicting none (1.04 against 0.54 J/m²). The dipole is unchecked. Where two metals' barriers were calculated to differ by 0.65 eV or more, the measured difference was typically a third of that, so a ranking of metals is the calculation's, and may not hold in real contacts. The 25 electron barriers that were calculated at 0.6 eV or less, with 1.5 eV or more for holes, were 0.5 eV too low on average. About a fifth of the library was added after this comparison: most of its magnets, ordered alloys and semimetals, every crystal of over 24 atoms, and those with Pr, Nd or a noble gas. Eleven electron barriers with those metals, seven of them Cr's, were then 0.77 eV off, or 0.43 without Cr on BN, which was 2.2 eV too low. Three more were stopped unfinished.", "properties": {"electron barrier": {"bar": "missed, with an error in a change of substrate of 0.63 eV, against a bar of 0.40 and 1.31 for predicting no change", "least_change_taken_as_resolved": "0.65 eV"}, "hole barrier": {"bar": "missed, with an error in a change of substrate of 0.80 eV, against a bar of 0.40 and 1.71 for predicting no change", "least_change_taken_as_resolved": "0.8 eV"}}, "failed": {"a barrier's change between two metals on one substrate": "an error of 0.44 eV, against a bar of 0.40 and 0.38 for predicting no change", "work of separation": "an error in a change of 1.04 J/m², against a bar of 0.45 and 0.54 for predicting no change"}}, "warnings": ["BaNbO₃ is taken to have no magnetic order, and so has no spin here, whether or not r²SCAN would give it a moment.", "Nothing tests how far the two crystals would react in time, or whether this interface could be grown. Other faces, endings or oxygen contents can give very different values."], "caution": "Some of these results are doubtful; see the notes after them.", "substrate": {"formula": "Cu2ZnSiTe4", "space_group": "I-42m", "lattice_lengths_A": [5.952, 5.952, 11.845], "face": "(001)", "cells_in_the_ending": 1, "outer_planes_before_relaxing": "Cu, Te₂ at 1.4 Å, ZnSi at 3.0 Å (the cut goes through a plane of Cu₂, and leaves it partly filled, with Cu)", "on_the_relaxed_bare_face": "each element's outermost atom lies at a depth of 0.0 Å for Cu, 0.2 Å for Te, 1.7 Å for Zn and 1.8 Å for Si", "hse06_gap_eV": 0.88, "r2scan_rvv10_gap_without_spin_orbit_coupling_eV": 0.5, "spin_orbit_coupling_included": true, "bare_ionisation_energy_eV": 4.71, "bare_electron_affinity_eV": 3.83}, "film": {"formula": "BaNbO3", "space_group": "Pm-3m", "lattice_lengths_A": [4.087, 4.087, 4.087], "face": "(100)", "cells_in_the_ending": 1, "outer_planes_before_relaxing": "NbO₂, BaO at 2.0 Å", "on_the_relaxed_bare_face": "each element's outermost atom lies at a depth of 0.0 Å for O, 0.1 Å for Nb and 1.9 Å for Ba", "note": "The lattice lengths are the unstrained crystal's, and the bare levels the strained film's.", "bare_work_function_eV": 2.59}, "fit": "2 cells of BaNbO₃(100) on 1 of Cu₂ZnSiTe₄(001), with [01-1] along [100], in 35.4 Å² and 62 atoms; the film is strained by +3.0% and +3.0% in the plane and −1.4% along its normal", "values": {"electron_barrier_eV": -0.01, "hole_barrier_eV": 0.89, "work_of_separation_J_per_m2": 1.07, "shortest_distance_across_A": 1.93, "interface_dipole_eV": -1.23}, "standard_errors": {"electron_barrier_eV": 0.2, "hole_barrier_eV": 0.2, "interface_dipole_eV": 0.2}, "definitions": {"electron_barrier_eV": "The substrate's conduction edge less the Fermi level.", "hole_barrier_eV": "The Fermi level less the substrate's valence edge.", "work_of_separation_J_per_m2": "The energy to part the interface into two relaxed slabs, with the film still strained.", "shortest_distance_across_A": "The shortest distance between an atom of the substrate and one of the film.", "interface_dipole_eV": "How far joining raises the film's levels against the substrate's, from where a common vacuum level puts them.", "standard_errors": "Rough allowances for tied endings, a field in a slab, charge in r²SCAN's bands or a semimetal's gap on the k-mesh. They aren't statistical, and leave out the method's own error."}, "search": ["the learned potential PET-MAD, with D3's dispersion, relaxed 32 placings of 2 pairs of endings, and has a work of separation of 1.27 J/m² for this one", "Cu₂ZnSiTe₄ ends, before relaxing and in one cell of its face, in Cu, Te₂ at 1.4 Å, ZnSi at 3.0 Å (the cut goes through a plane of Cu₂, and leaves it partly filled, with Cu)", "BaNbO₃ ends, before relaxing and in one cell of its face, in NbO₂, BaO at 2.0 Å"], "other_endings": ["in the same DFT with BaNbO₃ ending in BaO, NbO₂ at 2.0 Å, which ranks 0.13 J/m² behind: electron barrier 0.04 eV, hole barrier 0.84 eV, dipole −1.86 eV and work of separation 0.92 J/m², with a bare work function of 2.00 eV for BaNbO₃ and O–Cu nearest across (its joined cell's furthest atom, of Cu, moved 0.30 Å; less sure, for charge in r²SCAN's own bands and a rearranged bare slab)"], "bonding": "shortest distance across 1.93 Å (O–Cu, the film's atom first); contacts within 1.17 times their covalent radii and 0.7 Å of both atoms' shortest: O–Cu 2.8 per nm² at 1.93 Å, Nb–Te 5.6 per nm² at 2.98 Å", "structure": {"cell_A": [[5.952, 0.0, 0.0], [0.0, 5.952, 0.0], [0.0, 0.0, 48.0]], "symbols": "Cu Te Te Zn Si Te Te Cu Cu Te Te Zn Si Te Te Cu Cu Te Te Zn Si Te Te Cu Cu Te Te Zn Si Te Te Cu Ba O Nb O O Ba O Nb O O Ba O Nb O O Ba O Nb O O Ba O Nb O O Ba O Nb O O", "substrate_atoms": 32, "positions_from_the_learned_potential_A": [[2.96, 0.04, 7.02], [1.22, 4.36, 7.16], [4.75, 1.61, 7.16], [2.97, 2.97, 8.66], [5.95, 5.95, 8.73], [4.49, 4.51, 10.26], [1.46, 1.44, 10.26], [5.95, 2.98, 11.69], [2.98, 5.95, 11.69], [4.42, 1.54, 13.11], [1.54, 4.42, 13.11], [5.95, 5.95, 14.65], [2.98, 2.98, 14.65], [1.54, 1.54, 16.18], [4.42, 4.42, 16.18], [2.98, 5.95, 17.61], [5.95, 2.98, 17.61], [1.44, 4.51, 19.03], [4.51, 1.44, 19.03], [2.98, 2.98, 20.57], [5.95, 5.95, 20.57], [4.51, 4.51, 22.11], [1.44, 1.44, 22.11], [5.95, 2.98, 23.53], [2.98, 5.95, 23.53], [4.41, 1.55, 24.97], [1.55, 4.4, 24.97], [5.95, 5.95, 26.42], [2.97, 2.96, 26.54], [1.59, 1.38, 28.02], [4.38, 4.53, 28.01], [0.01, 2.95, 29.15], [1.49, 4.45, 40.82], [1.48, 1.47, 40.98], [1.49, 1.48, 39.02], [2.97, 2.96, 39.01], [0.0, 2.96, 39.01], [1.49, 4.45, 36.94], [1.49, 1.47, 36.99], [1.49, 1.47, 34.95], [2.97, 2.96, 34.98], [5.95, 2.96, 34.97], [1.47, 4.45, 32.85], [1.49, 1.45, 32.96], [1.55, 1.46, 30.98], [2.96, 2.95, 31.04], [5.95, 2.97, 31.09], [4.47, 1.48, 40.82], [4.45, 4.44, 40.98], [4.46, 4.45, 39.02], [5.95, 5.94, 39.01], [2.98, 5.94, 39.01], [4.46, 1.47, 36.94], [4.46, 4.45, 36.99], [4.46, 4.45, 34.95], [5.95, 5.94, 34.98], [2.97, 5.94, 34.99], [4.48, 1.48, 32.85], [4.45, 4.47, 32.97], [4.42, 4.51, 30.98], [5.92, 5.92, 31.01], [2.97, 5.94, 31.04]], "relaxed_positions_A": [[2.96, 0.04, 7.02], [1.22, 4.36, 7.16], [4.75, 1.61, 7.16], [2.97, 2.97, 8.66], [5.95, 5.95, 8.73], [4.49, 4.51, 10.26], [1.46, 1.44, 10.26], [5.95, 2.98, 11.69], [2.98, 5.95, 11.69], [4.42, 1.54, 13.11], [1.54, 4.42, 13.11], [5.95, 5.95, 14.65], [2.98, 2.98, 14.65], [1.54, 1.54, 16.18], [4.42, 4.42, 16.18], [2.98, 5.95, 17.61], [5.95, 2.98, 17.61], [1.44, 4.51, 19.03], [4.51, 1.44, 19.03], [2.98, 2.98, 20.57], [5.95, 5.95, 20.57], [4.51, 4.51, 22.11], [1.44, 1.44, 22.11], [5.95, 2.98, 23.53], [2.98, 5.95, 23.53], [4.43, 1.53, 24.95], [1.53, 4.41, 24.95], [5.95, 5.95, 26.43], [2.98, 2.97, 26.53], [1.58, 1.37, 28.04], [4.37, 4.57, 28.04], [0.0, 2.97, 29.13], [1.5, 4.46, 40.85], [1.48, 1.47, 41.01], [1.49, 1.48, 39.05], [2.98, 2.97, 39.03], [0.0, 2.97, 39.03], [1.49, 4.45, 36.97], [1.49, 1.48, 37.02], [1.49, 1.47, 34.98], [2.98, 2.97, 35.0], [5.95, 2.97, 34.99], [1.47, 4.44, 32.88], [1.49, 1.46, 32.98], [1.53, 1.43, 31.02], [2.98, 2.97, 31.05], [5.95, 2.97, 31.06], [4.47, 1.48, 40.85], [4.46, 4.45, 41.01], [4.47, 4.46, 39.05], [5.95, 5.94, 39.03], [2.98, 5.95, 39.03], [4.46, 1.48, 36.97], [4.46, 4.45, 37.02], [4.46, 4.46, 34.98], [5.95, 5.94, 35.0], [2.98, 5.94, 35.0], [4.48, 1.49, 32.88], [4.46, 4.47, 32.98], [4.41, 4.5, 31.02], [5.96, 5.95, 31.03], [2.98, 5.94, 31.08]], "largest_force_eV_per_A": 0.046}, "notes_on_the_results": {"known_limit": "Against measurements of liquid metals on crystals with a gap, this method's works of separation did worse than predicting no change. They are those of ideal, clean faces, and can be many times the measured ones, above all on diamond, SiC and nitrides. Our DFT code often warns that a k-mesh, which is shifted off Γ, lacks the crystal's symmetry. For 107 bulk crystals with that warning, the HSE06 gaps were within 0.1 eV of VASP's. Its effect on the slabs is untested. ", "warnings": ["Cu₂ZnSiTe₄'s bare levels, and so the dipole, are those of its partly filled plane, and may be far from a real surface's. So may the line-up, where the crystals hardly bond.", "The Fermi level has reached r²SCAN's own conduction band, whose carriers hold it back, so the barriers are less sure. The edges are read just behind the relaxed atoms.", "A negative barrier's size isn't reliable, since the edges were corrected after the charge had settled, and the k-mesh misses the band's extremum. It means that there is little or no barrier, and that the other is about the gap.", "Alone, the slab of Cu₂ZnSiTe₄ has rearranged, moving an atom of Cu by 1.2 Å. Its bare levels are that slab's, and the work is measured against it."]}, "run_times": ["structure search with the learned potential PET-MAD and D3 (62 atoms): 189 s on 16 vCPUs (AMD EPYC).", "r²SCAN+rVV10 potentials and edges of a bulk crystal in our DFT code (8 atoms): 8 s on 16 vCPUs (AMD EPYC).", "HSE06 band edges of a bulk crystal in our DFT code (8 atoms): 17 s on 16 vCPUs (AMD EPYC).", "r²SCAN+rVV10 relaxation of a slab in our DFT code, 3 runs (30 to 62 atoms): 398 to 1,729 s each on 16 vCPUs (AMD EPYC, Intel Xeon).", "r²SCAN+rVV10 single point of a slab in our DFT code, 3 runs (30 to 62 atoms): 53 to 933 s each on 16 vCPUs (AMD EPYC, Intel Xeon).", "r²SCAN+rVV10 relaxation of a slab in our DFT code, 2 runs (32 to 62 atoms): 65 to 290 s each on 16 vCPUs (AMD EPYC).", "r²SCAN+rVV10 single point of a slab in our DFT code, 2 runs (32 to 62 atoms): 60 to 136 s each on 16 vCPUs (AMD EPYC)."]}